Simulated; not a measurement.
{"series": "Pairs of Zn on a site of In with a defect on a site of O in bixbyite In2O3, at the charge +1", "what_changes": "the partner", "about": "These values are gathered from the members' own records, and the series may have further members that aren't given here. A pair of members is compared in the methods that have both. The methods disagree on it if two put it in opposite orders, each by more than any stated margin, and it's otherwise too close to tell if one is within that margin. Signs are counted likewise. A percentage is null where the mean size is within the margin. Agreement between methods doesn't show that they're right.", "quantities": [{"quantity": "the relaxation volume with the Fermi level tied to the conduction band's edge, in Å³", "methods_and_checks": ["Plane-wave PAW DFT, from supercells' stresses, with each method on its own lattice. Against measurements, and as a share of their mean size, HSE06 missed the volumes of 12 dopants in Si, Ge, GaAs and diamond by 20% on average, the pressure shifts of 16 levels in Si, Ge, GaAs and InP by 19%, and the traceless dipoles of 6 defects in Si and diamond by 26%, with every clear sign right. Most of those levels' shifts are largely the band's own. No other host was checked, and so no oxide or nitride."], "members": [{"member": "F on a site of O", "HSE06": 3.7, "DD-r²SCAN": 3.5, "r²SCAN": 2.0}, {"member": "a vacancy of O", "HSE06": 4.4, "DD-r²SCAN": 3.9, "r²SCAN": 3.4}], "agreement": {"margin": 0.7, "all methods": {"on_each_member's_sign": {"agree": 2, "disagree": 0}, "on_each_pair's_order": {"agree": 0, "disagree": 0, "too_close_to_tell": 1}}, "DD-r²SCAN against HSE06": {"on_each_member's_sign": {"agree": 2, "disagree": 0}, "on_each_pair's_order": {"agree": 0, "disagree": 0, "too_close_to_tell": 1}, "mean_difference": -0.35, "mean_absolute_difference_as_percent_of_the_mean_size": 8.6, "mean_absolute_difference_in_changes_between_members_as_percent_of_their_mean_size": 42.9}, "r²SCAN against HSE06": {"on_each_member's_sign": {"agree": 2, "disagree": 0}, "on_each_pair's_order": {"agree": 0, "disagree": 0, "too_close_to_tell": 1}, "mean_difference": -1.35, "mean_absolute_difference_as_percent_of_the_mean_size": 33.3, "mean_absolute_difference_in_changes_between_members_as_percent_of_their_mean_size": 100.0}}}]}